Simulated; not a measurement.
{"formula": "Ca13Pt2", "space_group": "P-1", "property": "orbital make-up of the electronic states", "method": {"name": "r²SCAN, with Löwdin's projections of the states", "program": "our DFT code", "known_error": "In our tests on 61 crystals, our DFT code and VASP agreed within 0.05 eV on a centre and 1 point on a share nine times in ten, but another choice of orbitals often changes a share by 10 to 60% of itself, and typically moves a centre by 0.1 eV, or by 0.3 for an early metal's d and 0.7 for a metal's p."}, "notes": ["Our DFT code projects the states on free atoms' orbitals, made orthogonal by Löwdin's method, and our own script averages over energy, so counts and shares are approximate.", "A shell's centre is the mean energy of the middle 80% of its filled states, over all its element's atoms, and its marks are the means around their 10% and 90% points. Its count includes its share of the bonds, so a formally empty shell has one too.", "Energies are from the Fermi level, and states are counted down to −12 eV. A shell may have gaps between its marks, so its centre is a mean and needn't be a level. Weight in a distant band can pull a mark far out, and the centre too.", "Densities of states are of both spins, and are converged to about 5%, except beside narrow peaks and in dips. Those at the Fermi level are averaged over about 0.1 eV, so beside a steep edge they take in its tail.", "The rest of the states lies in shells that aren't named, such as most elements' outer s, or in no orbital, as between the atoms. Most metals' empty p shells aren't projected on, so their neighbours' counts and shares take in part of that weight.", "The empty d shell of Ca is projected on for the shares, and not for the counts.", "The d shell of Ca is wide enough to take in part of the neighbours' states, so its weight at the Fermi level can be too high.", "These states are calculated without spin–orbit coupling, which would split Pt 5d."], "values": {"filled_shells": {"Pt 5d": {"electrons_per_atom": 9.6, "centre_eV": -3.39, "lower_mark_eV": -3.5, "upper_mark_eV": -3.3}}, "states_at_the_fermi_level_per_eV_per_atom": 0.87, "mean_states_per_eV_per_atom_in_ranges_from_the_fermi_level": {"−1.5 to 0 eV": 0.62, "−0.3 to 0 eV": 0.74, "0 to 0.3 eV": 0.8, "0 to 1.5 eV": 1.2}, "shares_at_the_fermi_level_percent": {"Ca 3d": 64, "Pt 5d": 1, "the rest": 35}, "states_at_the_fermi_level_per_eV_per_atom_of_its_element": {"Ca 3d": 0.64, "Pt 5d": 0.041}}, "structure": {"cell": {"a": 6.907, "b": 8.892, "c": 10.537, "alpha": 65.18, "beta": 83.83, "gamma": 82.66}, "sites": [["Ca", "1a", 0, 0, 0], ["Ca", "2i", 0.079, 0.8462, 0.693], ["Ca", "2i", 0.1516, 0.6931, 0.3838], ["Ca", "2i", 0.2318, 0.5374, 0.0768], ["Ca", "2i", 0.3065, 0.3838, 0.7697], ["Ca", "2i", 0.3823, 0.2311, 0.4622], ["Ca", "2i", 0.4633, 0.0762, 0.155], ["Pt", "2i", 0.1931, 0.1158, 0.7297]], "relaxed_in": "r²SCAN", "starting_structure": "a guess, made by putting other elements into a known structure and scaling its cell"}, "ground_state": {"method": "r²SCAN", "program": "our DFT code", "energy_above_hull_meV_per_atom": 9, "magnetic_order": "none"}, "notes_on_the_results": {"notes": ["Within 1.5 eV of the Fermi level the density of states, per eV and atom and averaged over about 0.1 eV, is highest (1.51) at +1.45 eV. Within 1.5 eV of the Fermi level it is lowest (0.48) at the lower end of that range."]}, "run_times": {"this_property": ["Our DFT code, r²SCAN single point with density of states, 2 runs (15 atoms, 100 k-points, 560-point k-mesh for the density of states): 93 to 94 s each on 16 vCPUs (AMD EPYC).", "Of these, the runs added for the analysis of the shells (methods run: r²SCAN) used 25 vCPU-minutes.", "Of these, the runs added for the analysis of the Fermi level (methods run: r²SCAN) used 25 vCPU-minutes.", "A calculation may also rest on runs that weren't added for it."]}}